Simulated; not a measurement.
{"formula": "LaMg3Bi3", "space_group": "R-3", "property": "band gap", "method": {"name": "HSE06, without phonons or spin–orbit coupling, but for the values that name the coupling", "program": "dft", "known_error": "In our tests on 56 compounds of Tl, Pb or Bi, HSE06 without spin–orbit coupling missed the measured gap by 0.5 eV on average, and was usually too wide."}, "notes": ["HSE06's band edges were sought on its k-mesh, at points where the ground state's bands lie at or near their edges, and where its own levels pointed to a narrower gap. So a place that symmetry doesn't fix is usually taken from those bands, and is only rough.", "The change that spin–orbit coupling makes to the gap is from HSE06 made self-consistent with it.", "The gap with the coupling is the one to compare with measurement.", "In our tests on 16 gaps under 4 eV, HSE06 with the coupling was 0.2 eV narrower than measured on average, and it can be 1 eV narrower in an ionic crystal.", "Coordinates of k are in the reciprocal axes of the conventional cell."], "structure": {"cell": {"a": 8.25, "c": 22.95}, "sites": [["La", "6c", 0, 0, 0.1663], ["Mg", "18f", 0.0022, 0.3343, 0.6235], ["Bi", "18f", 0.0014, 0.3319, 0.42]], "relaxed_in": "r²SCAN+rVV10", "starting_structure": "a guess, made by putting other elements into another crystal's structure, and relaxing or resizing it with learned potentials"}, "values": {"band_gap_eV": 1.04, "gap_type": "indirect", "valence_top_at": "Γ", "conduction_bottom_at": "near k = (0, 0.5, 0.6)", "least_direct_gap_eV": 1.39, "least_direct_gap_at": "Γ", "band_gap_with_spin_orbit_eV": 0.48, "least_direct_gap_with_spin_orbit_eV": 0.84}, "ground_state": {"method": "r²SCAN+rVV10", "program": "dft", "energy_above_hull_meV_per_atom": 0, "band_gap_eV": 1.0, "band_gap_with_spin_orbit_eV": 0.52, "magnetic_order": "none"}, "run_times": {"this_property": ["HSE06 single point with band energies, 2 runs (14 atoms): 20 s (2×2×2 k-mesh, bands at 2 k-points) and 46 s (50 k-points, bands at 4 k-points) on 16 vCPUs (AMD EPYC).", "HSE06+SOC single point with band energies (14 atoms, 2×2×2 k-mesh, bands at 2 k-points): 80 s on 32 vCPUs (AMD EPYC).", "Together these used 60 vCPU-minutes."]}}